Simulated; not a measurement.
{"property": "local vibrational modes of a defect", "host": "zinc-blende InP", "formula": "InP", "defect": "Be on a site of In paired with O on a site of P", "symbol": "Be_In–O_P", "charge": "0", "space_group_of_the_host": "F-43m", "series": ["Local modes of Be on a site of In paired with another defect, in zinc-blende InP", "Local modes of Be_In–O_P in zinc-blende InP, by charge", "Local modes of Be_In–O_P(0) across hosts"], "method": "Every value is calculated by DFT, and not measured, in the plane-wave PAW program VASP 6.6.1, and is in the meta-GGA r²SCAN unless it's under another method's name. The cell has 64 sites, on the lattice of r²SCAN in our DFT code, with a shifted 2×2×2 k-mesh, a cutoff of 500 eV and the PAW files Be, In_d, O_GW_new and P_GW. Each run began with a rough one in PBEsol. The form and spin that it starts from were the lowest at this charge in HSE06, in a search of many sites, shapes and spins in our DFT code, on an earlier build, in which this charge is stable for some Fermi levels. That leaves out states whose carrier spreads into the host's bands. Such a search misses a lower form in about 4% of cases. r²SCAN relaxed that start, and moved each light atom (Be#2 and O#1) by ±0.02 Å along three axes. The other force constants began as the perfect supercell's in r²SCAN, with guessed springs for new bonds. Those that a local mode needs were then calculated, by further moves along it, until at least 95% of it lay along calculated moves. That analysis is by our own code. To compare methods, r²SCAN, the screened hybrid HSE06 and the GGAs PBEsol and RPBE were each set to relax the defect in a cell of 64 sites with one k-point, and to move it there along the highest of those modes, up to three (only the highest of a degenerate set), allowing for a small change in their shape. All keep that one lattice. Each method's own would change its values. There is no dispersion term, spin–orbit coupling, temperature or zero-point expansion of the lattice.", "lab_check": "For modes of heavier atoms, r²SCAN passed a check against 45 measured lines in semiconductors, with none in an oxide. It found no mode for one. Its harmonic values of the rest were 2.0% off on average and 9% at worst, and its changes between defects in one host were 8% off, with the right sign in 269 of the 270 that were over 3%. HSE06 was about 2% off, and PBEsol and RPBE 3 to 4% too low. Over both H and heavier atoms, 45 isotope shifts were 4.6% off. Most of the measured lines were read in abstracts, reviews and tables, and no mode in a gap of the host's bands was among them.", "known_error": "No larger cell was tried in this host. In silicon, a cell of this size with this k-mesh mostly gave wavenumbers up to 3% lower than one of 216 sites, and another structure for H beside Pt or Ag. Harder PAW files at 950 eV changed 115 defects' modes by 0.5% on average and 7% at most. Moving every atom changed three defects' by at most 0.2%. A mode near a band's edge can count as local in one cell and not in another, and one can be missed if it's weakly localised, above all in a gap, or if it lies mostly on a displaced neighbour. Under 1,000 cm⁻¹ HSE06's values, which come from its forces, are now and then rough. ", "definitions": "A local mode here lies outside the perfect crystal's phonon bands (over 1% above their top, or in a gap and 2.5% clear of them), and has at least 30% of its kinetic energy on the light atoms and their neighbours. The defect's other atoms may have modes of their own, which are given apart, and only where they were calculated and lie over 2% above the bands. The point group is that of the atoms within about 3 Å of the defect, to 0.05 Å. Modes that it makes degenerate are given as one, at their mean, since the cell's shape and its k-points can split them, and can lower the point group too. Wavenumbers are harmonic unless they're called anharmonic, and are for each element's commonest isotope. Whether a mode shows in infrared absorption or Raman scattering isn't calculated. A light atom's force constants and own wavenumbers are with every other atom held, along its three principal axes, and aren't lines of a spectrum. Its quartiles are those of the wavenumbers among which its kinetic energy along that axis is shared once all atoms move. Inside the host's bands these are rough, since they rest mostly on the perfect crystal's force constants, and are no sharp lines. A small v is a vacancy.", "notes": ["PBEsol has no value for a mode that may mix strongly with others in that method, or that it found unstable.", "RPBE has no value for a mode that may mix strongly with others in that method, or that it found unstable."], "structure_in_r²SCAN": {"shape": "One O lies 0.56 Å from a 4-fold site of P, with 3 In at 2.19 Å. One Be lies 0.63 Å from a 4-fold site of In, with 3 P at 2.17 Å. Those two atoms are 3.74 Å apart.", "point_group": "C3v", "atoms_Å": {"O#1": "0.000 0.000 0.000", "Be#2": "2.162 2.162 -2.162", "P#3": "3.163 3.163 -0.520", "P#4": "0.520 3.163 -3.162", "P#5": "3.163 0.520 -3.163", "In#6": "1.581 -1.073 1.073", "In#7": "-1.073 -1.073 -1.581", "In#8": "-1.073 1.581 1.073", "P#9": "0.331 3.200 2.536", "P#10": "0.331 -2.536 -3.200"}, "largest_force_left_eV/Å": 0.005}, "electrons_in_r²SCAN": {"net_spin_μB": 0, "least_gap_within_one_spin_at_the_k_point_eV": 1.55, "energies_of_other_net_spins_above_it_unrelaxed_with_64_sites_and_one_k_point_eV": {"2 μB": 1.68}}, "top_of_the_host's_phonon_bands_in_r²SCAN": "341 cm⁻¹, from the force constants of a perfect cell of 216 sites. Those lack the long-range field of the longest longitudinal optical waves, which may lie higher, or in a gap. Without that field a gap among the optical bands can also close, and a mode in it then isn't listed.", "local_modes": [{"r²SCAN_wavenumber_cm⁻¹": 557, "degeneracy": 2, "split_in_this_cell_into_cm⁻¹": [557, 557], "lies": "63% above the host's phonon bands", "shares_of_its_kinetic_energy": {"Be#2": 0.83, "P#3": 0.06, "P#4": 0.06, "P#5": 0.06}, "by_method_with_64_sites_and_one_k_point_cm⁻¹": {"r²SCAN": 554, "HSE06": 561, "PBEsol": 548, "RPBE": 582}, "methods'_range_as_%_of_their_mean": 6.1}, {"r²SCAN_wavenumber_cm⁻¹": 411, "degeneracy": 2, "split_in_this_cell_into_cm⁻¹": [411, 411], "lies": "20% above the host's phonon bands", "shares_of_its_kinetic_energy": {"O#1": 0.92}, "isotopes_in_r²SCAN": [{"change": "¹⁸O in place of ¹⁶O at O#1", "wavenumber_cm⁻¹": 390, "shift_cm⁻¹": -21.5}], "by_method_with_64_sites_and_one_k_point_cm⁻¹": {"r²SCAN": 416, "HSE06": 412, "PBEsol": 396, "RPBE": 399}, "methods'_range_as_%_of_their_mean": 5.1}, {"r²SCAN_wavenumber_cm⁻¹": 348, "degeneracy": 1, "lies": "2% above the host's phonon bands, but so near them that the longest longitudinal optical waves, which the cell lacks, may reach it", "shares_of_its_kinetic_energy": {"Be#2": 0.54, "P#3": 0.11, "P#4": 0.1, "P#5": 0.1}, "moves_for_a_longest_of_1": {"O#1": "-0.07 -0.07 0.07", "Be#2": "-0.58 -0.58 0.58", "P#3": "0.15 0.15 -0.12", "P#4": "0.12 0.16 -0.14", "P#5": "0.15 0.11 -0.14"}, "changes_of_bonds_with_those_moves": {"Be#2–P#3": 0.14, "Be#2–P#4": 0.14, "Be#2–P#5": 0.14}, "direction_of_Be#2's_move": "0° from a ⟨111⟩ direction", "note": "In a cell of 64 sites with one k-point it changed its shape, or by over 6%, so its value is less sure, and the methods aren't compared on it."}, {"r²SCAN_wavenumber_cm⁻¹": 346, "degeneracy": 1, "lies": "1% above the host's phonon bands, but so near them that the longest longitudinal optical waves, which the cell lacks, may reach it", "motion": "It's mostly a motion of other atoms, with under a tenth of its kinetic energy on Be#2 and O#1.", "shares_of_its_kinetic_energy": {"P#5": 0.17, "P#4": 0.17, "P#3": 0.17, "Be#2": 0.03}, "moves_for_a_longest_of_1": {"O#1": "-0.07 -0.07 0.07", "Be#2": "-0.46 -0.46 0.44", "P#3": "0.29 0.32 0.88", "P#4": "-0.88 0.32 -0.32", "P#5": "0.30 -0.90 -0.33", "P#9": "0.02 -0.10 0.15", "P#10": "0.02 -0.15 0.12"}, "changes_of_bonds_with_those_moves": {"Be#2–P#3": 1.04, "Be#2–P#4": 1.03, "Be#2–P#5": 1.03}}, {"r²SCAN_wavenumber_cm⁻¹": 279, "degeneracy": 2, "split_in_this_cell_into_cm⁻¹": [279, 279], "lies": "in the gap between the host's phonon bands, from 179 to 295 cm⁻¹", "motion": "It's mostly a motion of other atoms, with under a tenth of its kinetic energy on Be#2 and O#1.", "shares_of_its_kinetic_energy": {"P#4": 0.18, "P#5": 0.17, "P#3": 0.16, "P#9": 0.04, "P#10": 0.04}}, {"r²SCAN_wavenumber_cm⁻¹": 256, "degeneracy": 1, "lies": "in the gap between the host's phonon bands, from 179 to 295 cm⁻¹", "shares_of_its_kinetic_energy": {"Be#2": 0.24, "P#5": 0.18, "P#4": 0.17, "P#3": 0.17, "O#1": 0.04}, "moves_for_a_longest_of_1": {"O#1": "0.18 0.18 -0.18", "Be#2": "0.58 0.58 -0.57", "P#3": "0.30 0.31 -0.12", "P#4": "0.13 0.30 -0.31", "P#5": "0.30 0.14 -0.32", "P#9": "0.04 -0.03 -0.05", "P#10": "0.04 0.05 0.03"}, "direction_of_Be#2's_move": "0° from a ⟨111⟩ direction", "isotopes_in_r²SCAN": [{"change": "¹⁸O in place of ¹⁶O at O#1", "wavenumber_cm⁻¹": 255, "shift_cm⁻¹": -0.5}]}, {"r²SCAN_wavenumber_cm⁻¹": 229, "degeneracy": 2, "split_in_this_cell_into_cm⁻¹": [229, 228], "lies": "in the gap between the host's phonon bands, from 179 to 295 cm⁻¹", "shares_of_its_kinetic_energy": {"P#3": 0.22, "P#4": 0.21, "P#5": 0.21, "Be#2": 0.11}}, {"r²SCAN_wavenumber_cm⁻¹": 224, "degeneracy": 1, "lies": "in the gap between the host's phonon bands, from 179 to 295 cm⁻¹", "shares_of_its_kinetic_energy": {"O#1": 0.74, "Be#2": 0.05, "In#6": 0.05, "In#7": 0.05, "In#8": 0.05}, "moves_for_a_longest_of_1": {"O#1": "0.58 0.58 -0.58", "Be#2": "-0.19 -0.20 0.19", "In#6": "0.02 -0.06 0.06", "In#7": "-0.06 -0.06 -0.02", "In#8": "-0.06 0.02 0.06", "P#9": "-0.02 0.03 0.04", "P#10": "-0.02 -0.04 -0.03"}, "changes_of_bonds_with_those_moves": {"O#1–In#7": 0.22, "O#1–In#8": 0.22, "O#1–In#6": 0.23}, "direction_of_O#1's_move": "0° from a ⟨111⟩ direction", "isotopes_in_r²SCAN": [{"change": "¹⁸O in place of ¹⁶O at O#1", "wavenumber_cm⁻¹": 215, "shift_cm⁻¹": -9.6}]}], "light_atoms_in_r²SCAN": [{"atom": "Be#2", "neighbours_Å": {"P#3": 2.168, "P#4": 2.168, "P#5": 2.168}, "principal_axes": [{"axis": "0.79 -0.58 0.21", "force_constant_eV/Å²": 8.77, "own_wavenumber_cm⁻¹": 514, "quartiles_cm⁻¹": [560, 560, 560]}, {"axis": "0.21 0.58 0.79", "force_constant_eV/Å²": 8.77, "own_wavenumber_cm⁻¹": 514, "quartiles_cm⁻¹": [560, 560, 560]}, {"axis": "0.58 0.58 -0.58", "force_constant_eV/Å²": 3.29, "own_wavenumber_cm⁻¹": 315, "quartiles_cm⁻¹": [260, 350, 350]}]}, {"atom": "O#1", "neighbours_Å": {"In#7": 2.192, "In#8": 2.192, "In#6": 2.192}, "principal_axes": [{"axis": "0.58 0.21 0.79", "force_constant_eV/Å²": 9.37, "own_wavenumber_cm⁻¹": 399, "quartiles_cm⁻¹": [410, 410, 410]}, {"axis": "0.58 -0.79 -0.21", "force_constant_eV/Å²": 9.36, "own_wavenumber_cm⁻¹": 399, "quartiles_cm⁻¹": [410, 410, 410]}, {"axis": "-0.58 -0.58 0.58", "force_constant_eV/Å²": 2.82, "own_wavenumber_cm⁻¹": 219, "quartiles_cm⁻¹": [220, 220, 220]}]}], "bonds_by_method_with_64_sites_and_one_k_point_Å": {"mean from Be#2 to P#3, P#4 and P#5": {"r²SCAN": 2.166, "HSE06": 2.169, "PBEsol": 2.164, "RPBE": 2.146}, "mean from O#1 to In#7, In#8 and In#6": {"r²SCAN": 2.192, "HSE06": 2.188, "PBEsol": 2.192, "RPBE": 2.21}}, "host_crystal": {"primitive_cell_Å": ["2.9534 -2.9534 0.0000", "-2.9534 0.0000 -2.9533", "2.9534 2.9534 0.0000"], "supercell_matrices": {"64 sites": [[-2, -4, -2], [-2, 0, 2], [-2, 0, -2]]}}, "run_times": ["r²SCAN relaxation, force constants and local modes, in VASP, in the small cell, on a 2×2×2 k-mesh (64 atoms): 10,488 s on 32 vCPUs (AMD EPYC).", "r²SCAN relaxation and displacements, in VASP, in the small cell (64 atoms): 924 s on 16 vCPUs (AMD EPYC).", "HSE06 relaxation and displacements, in VASP, in the small cell (64 atoms): 3,681 s on 32 vCPUs (AMD EPYC).", "PBEsol relaxation and displacements, in VASP, in the small cell (64 atoms): 438 s on 16 vCPUs (AMD EPYC).", "RPBE relaxation and displacements, in VASP, in the small cell (64 atoms): 631 s on 16 vCPUs (AMD EPYC).", "r²SCAN single point at another spin, in VASP, in the small cell (64 atoms): 269 s on 16 vCPUs (AMD EPYC)."]}